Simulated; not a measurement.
{"formula": "SrY4Si3O13", "space_group": "P6_3", "property": "infrared spectrum", "method": {"name": "r²SCAN, from the harmonic vibrations at Γ and the Born charges", "program": "dft", "known_error": "In our tests of r²SCAN on 200 measured infrared and Raman lines of 41 crystals, half of the frequencies were within 1.6% and nine in ten within 7%, soft ones worst, but no intensity was compared with a measurement."}, "notes": ["By symmetry, the optical modes are 21E2, seen in Raman spectra alone; 20A + 20E1, seen in both Raman and infrared spectra; and 21B, seen in neither.", "Only a few kinds of bond are examined in naming a mode's motion, so it may also stretch others.", "The lines are at their harmonic, transverse frequencies, and a negative one is imaginary. Stability away from Γ wasn't calculated. Intensities are areas, averaged over directions and for a mole of the formula as it's written. A relative one has the largest as 100, and is null where symmetry forbids the line. Brackets give the direction of the field that is absorbed. Only the main shares of the kinetic energy are given.", "The remaining notes are on the crystal's structure and ground state.", "The gap in r²SCAN is typically 20 to 30% too narrow, by our tests."], "caution": "Some of these results are doubtful; see the notes after them.", "structure": {"cell": {"a": 9.363, "c": 6.901}, "sites": [["Sr", "2b", "1/3", "2/3", -0.0001], ["Y", "2b", "1/3", "2/3", 0.5007], ["Y", "6c", 0.0052, 0.2368, 0.752], ["Si", "6c", 0.0254, 0.3932, 0.2482], ["O", "2a", 0, 0, 0.2385], ["O", "6c", 0.0796, 0.3227, 0.4335], ["O", "6c", 0.0994, 0.3447, 0.0618], ["O", "6c", 0.1171, 0.5929, 0.2739], ["O", "6c", 0.1726, 0.6944, 0.7284]], "relaxed_in": "r²SCAN", "starting_structure": "a guess, made by putting other elements into another crystal's structure, and relaxing or resizing it with learned potentials"}, "values": {"infrared_active_lines": 40, "strongest_line_cm-1": 935, "its_intensity_km_per_mol": 4289, "total_intensity_km_per_mol": 15858, "highest_polar_longitudinal_frequency_cm-1": 1017, "lines": [{"frequency_cm-1": -12, "symmetry": "E1 (⊥ c)", "relative_intensity": 5, "raman_active": true, "kinetic_energy": "Y 47%, O 43%"}, {"frequency_cm-1": 80, "symmetry": "E2", "relative_intensity": null, "raman_active": true, "kinetic_energy": "Y 63%, O 31%"}, {"frequency_cm-1": 116, "symmetry": "B", "relative_intensity": null, "raman_active": false, "kinetic_energy": "O 46%, Y 27%, Sr 26%"}, {"frequency_cm-1": 118, "symmetry": "E2", "relative_intensity": null, "raman_active": true, "kinetic_energy": "Sr 60%, Y 27%"}, {"frequency_cm-1": 118, "symmetry": "E1 (⊥ c)", "relative_intensity": 0, "raman_active": true, "kinetic_energy": "Y 39%, Sr 36%, O 18%"}, {"frequency_cm-1": 123, "symmetry": "E1 (⊥ c)", "relative_intensity": 0, "raman_active": true, "kinetic_energy": "Y 69%, Sr 18%"}, {"frequency_cm-1": 130, "symmetry": "A (∥ c)", "relative_intensity": 2, "raman_active": true, "kinetic_energy": "O 77%, Y 19%"}, {"frequency_cm-1": 132, "symmetry": "E2", "relative_intensity": null, "raman_active": true, "kinetic_energy": "Y 78%"}, {"frequency_cm-1": 140, "symmetry": "A (∥ c)", "relative_intensity": 0, "raman_active": true, "kinetic_energy": "Y 75%"}, {"frequency_cm-1": 144, "symmetry": "B", "relative_intensity": null, "raman_active": false, "kinetic_energy": "Y 70%, O 18%"}, {"frequency_cm-1": 145, "symmetry": "A (∥ c)", "relative_intensity": 2, "raman_active": true, "kinetic_energy": "Y 68%, O 15%"}, {"frequency_cm-1": 149, "symmetry": "E2", "relative_intensity": null, "raman_active": true, "kinetic_energy": "Y 68%, O 19%"}, {"frequency_cm-1": 167, "symmetry": "B", "relative_intensity": null, "raman_active": false, "kinetic_energy": "Y 56%, O 34%"}, {"frequency_cm-1": 173, "symmetry": "B", "relative_intensity": null, "raman_active": false, "kinetic_energy": "Y 45%, O 37%, Sr 15%"}, {"frequency_cm-1": 178, "symmetry": "E1 (⊥ c)", "relative_intensity": 7, "raman_active": true, "kinetic_energy": "O 49%, Y 33%, Sr 16%"}, {"frequency_cm-1": 181, "symmetry": "E2", "relative_intensity": null, "raman_active": true, "kinetic_energy": "Y 39%, O 32%, Sr 21%"}, {"frequency_cm-1": 192, "symmetry": "A (∥ c)", "relative_intensity": 0, "raman_active": true, "kinetic_energy": "O 48%, Y 28%"}, {"frequency_cm-1": 194, "symmetry": "E1 (⊥ c)", "relative_intensity": 7, "raman_active": true, "kinetic_energy": "Y 79%, O 18%"}, {"frequency_cm-1": 203, "symmetry": "B", "relative_intensity": null, "raman_active": false, "kinetic_energy": "O 66%, Y 21%"}, {"frequency_cm-1": 216, "symmetry": "B", "relative_intensity": null, "raman_active": false, "kinetic_energy": "Y 63%, O 29%"}, {"frequency_cm-1": 217, "symmetry": "E1 (⊥ c)", "relative_intensity": 38, "raman_active": true, "kinetic_energy": "O 60%, Y 29%", "motion": "stretches Y–O"}, {"frequency_cm-1": 218, "symmetry": "E2", "relative_intensity": null, "raman_active": true, "kinetic_energy": "O 52%, Y 39%", "motion": "stretches Y–O"}, {"frequency_cm-1": 221, "symmetry": "A (∥ c)", "relative_intensity": 1, "raman_active": true, "kinetic_energy": "Y 53%, Sr 24%, O 19%"}, {"frequency_cm-1": 225, "symmetry": "A (∥ c)", "relative_intensity": 2, "raman_active": true, "kinetic_energy": "O 86%"}, {"frequency_cm-1": 235, "symmetry": "E2", "relative_intensity": null, "raman_active": true, "kinetic_energy": "O 59%, Y 30%"}, {"frequency_cm-1": 236, "symmetry": "B", "relative_intensity": null, "raman_active": false, "kinetic_energy": "O 55%, Y 29%", "motion": "stretches Y–O"}, {"frequency_cm-1": 240, "symmetry": "A (∥ c)", "relative_intensity": 19, "raman_active": true, "kinetic_energy": "O 54%, Y 18%, Si 17%", "motion": "stretches Y–O"}, {"frequency_cm-1": 246, "symmetry": "E1 (⊥ c)", "relative_intensity": 0, "raman_active": true, "kinetic_energy": "O 60%, Si 23%", "motion": "shifts SiO₄ groups"}, {"frequency_cm-1": 248, "symmetry": "E2", "relative_intensity": null, "raman_active": true, "kinetic_energy": "O 87%", "motion": "turns SiO₄ groups"}, {"frequency_cm-1": 253, "symmetry": "A (∥ c)", "relative_intensity": 12, "raman_active": true, "kinetic_energy": "O 61%, Y 20%, Si 19%", "motion": "stretches Y–O"}, {"frequency_cm-1": 257, "symmetry": "B", "relative_intensity": null, "raman_active": false, "kinetic_energy": "O 56%, Si 23%", "motion": "shifts SiO₄ groups"}, {"frequency_cm-1": 262, "symmetry": "E1 (⊥ c)", "relative_intensity": 24, "raman_active": true, "kinetic_energy": "O 64%, Y 24%", "motion": "stretches Y–O"}, {"frequency_cm-1": 264, "symmetry": "E2", "relative_intensity": null, "raman_active": true, "kinetic_energy": "O 68%, Si 17%, Y 15%", "motion": "shifts SiO₄ groups"}, {"frequency_cm-1": 264, "symmetry": "B", "relative_intensity": null, "raman_active": false, "kinetic_energy": "Y 43%, O 30%, Sr 15%"}, {"frequency_cm-1": 270, "symmetry": "A (∥ c)", "relative_intensity": 0, "raman_active": true, "kinetic_energy": "O 50%, Y 24%", "motion": "stretches Y–O"}, {"frequency_cm-1": 278, "symmetry": "E1 (⊥ c)", "relative_intensity": 0, "raman_active": true, "kinetic_energy": "O 76%", "motion": "stretches Y–O"}, {"frequency_cm-1": 283, "symmetry": "E2", "relative_intensity": null, "raman_active": true, "kinetic_energy": "O 60%, Si 22%, Y 16%", "motion": "shifts SiO₄ groups"}, {"frequency_cm-1": 302, "symmetry": "B", "relative_intensity": null, "raman_active": false, "kinetic_energy": "O 73%, Si 17%"}, {"frequency_cm-1": 306, "symmetry": "E2", "relative_intensity": null, "raman_active": true, "kinetic_energy": "O 90%", "motion": "turns SiO₄ groups"}, {"frequency_cm-1": 306, "symmetry": "A (∥ c)", "relative_intensity": 0, "raman_active": true, "kinetic_energy": "O 67%, Y 26%"}, {"frequency_cm-1": 320, "symmetry": "B", "relative_intensity": null, "raman_active": false, "kinetic_energy": "O 78%", "motion": "stretches Y–O"}, {"frequency_cm-1": 323, "symmetry": "E1 (⊥ c)", "relative_intensity": 1, "raman_active": true, "kinetic_energy": "O 93%", "motion": "turns SiO₄ groups"}, {"frequency_cm-1": 329, "symmetry": "B", "relative_intensity": null, "raman_active": false, "kinetic_energy": "O 80%"}, {"frequency_cm-1": 332, "symmetry": "A (∥ c)", "relative_intensity": 0, "raman_active": true, "kinetic_energy": "O 96%", "motion": "turns SiO₄ groups"}, {"frequency_cm-1": 390, "symmetry": "B", "relative_intensity": null, "raman_active": false, "kinetic_energy": "O 92%", "motion": "bends SiO₄ groups"}, {"frequency_cm-1": 393, "symmetry": "E2", "relative_intensity": null, "raman_active": true, "kinetic_energy": "O 94%", "motion": "bends SiO₄ groups"}, {"frequency_cm-1": 395, "symmetry": "E1 (⊥ c)", "relative_intensity": 2, "raman_active": true, "kinetic_energy": "O 96%", "motion": "bends SiO₄ groups"}, {"frequency_cm-1": 408, "symmetry": "A (∥ c)", "relative_intensity": 0, "raman_active": true, "kinetic_energy": "O 95%", "motion": "bends SiO₄ groups"}, {"frequency_cm-1": 416, "symmetry": "E2", "relative_intensity": null, "raman_active": true, "kinetic_energy": "O 97%", "motion": "bends SiO₄ groups"}, {"frequency_cm-1": 430, "symmetry": "E1 (⊥ c)", "relative_intensity": 13, "raman_active": true, "kinetic_energy": "O 97%", "motion": "bends SiO₄ groups"}, {"frequency_cm-1": 447, "symmetry": "E2", "relative_intensity": null, "raman_active": true, "kinetic_energy": "O 86%", "motion": "stretches Y–O"}, {"frequency_cm-1": 462, "symmetry": "A (∥ c)", "relative_intensity": 1, "raman_active": true, "kinetic_energy": "O 92%", "motion": "bends SiO₄ groups"}, {"frequency_cm-1": 468, "symmetry": "B", "relative_intensity": null, "raman_active": false, "kinetic_energy": "O 95%", "motion": "bends SiO₄ groups"}, {"frequency_cm-1": 469, "symmetry": "E1 (⊥ c)", "relative_intensity": 15, "raman_active": true, "kinetic_energy": "O 79%, Si 20%", "motion": "bends SiO₄ groups"}, {"frequency_cm-1": 491, "symmetry": "E2", "relative_intensity": null, "raman_active": true, "kinetic_energy": "O 78%, Si 21%", "motion": "bends SiO₄ groups"}, {"frequency_cm-1": 498, "symmetry": "A (∥ c)", "relative_intensity": 20, "raman_active": true, "kinetic_energy": "O 78%, Si 22%", "motion": "bends SiO₄ groups"}, {"frequency_cm-1": 524, "symmetry": "E1 (⊥ c)", "relative_intensity": 1, "raman_active": true, "kinetic_energy": "O 78%, Si 20%", "motion": "bends SiO₄ groups"}, {"frequency_cm-1": 525, "symmetry": "E2", "relative_intensity": null, "raman_active": true, "kinetic_energy": "O 73%, Si 25%", "motion": "bends SiO₄ groups"}, {"frequency_cm-1": 528, "symmetry": "E1 (⊥ c)", "relative_intensity": 3, "raman_active": true, "kinetic_energy": "O 78%, Si 22%", "motion": "bends SiO₄ groups"}, {"frequency_cm-1": 529, "symmetry": "B", "relative_intensity": null, "raman_active": false, "kinetic_energy": "O 77%, Si 20%", "motion": "bends SiO₄ groups"}, {"frequency_cm-1": 538, "symmetry": "A (∥ c)", "relative_intensity": 0, "raman_active": true, "kinetic_energy": "O 76%, Si 20%", "motion": "bends SiO₄ groups"}, {"frequency_cm-1": 549, "symmetry": "E1 (⊥ c)", "relative_intensity": 23, "raman_active": true, "kinetic_energy": "O 83%, Si 15%", "motion": "bends SiO₄ groups"}, {"frequency_cm-1": 553, "symmetry": "A (∥ c)", "relative_intensity": 0, "raman_active": true, "kinetic_energy": "O 71%, Si 27%", "motion": "bends SiO₄ groups"}, {"frequency_cm-1": 554, "symmetry": "B", "relative_intensity": null, "raman_active": false, "kinetic_energy": "O 87%", "motion": "bends SiO₄ groups"}, {"frequency_cm-1": 561, "symmetry": "B", "relative_intensity": null, "raman_active": false, "kinetic_energy": "O 77%, Si 21%", "motion": "bends SiO₄ groups"}, {"frequency_cm-1": 582, "symmetry": "E2", "relative_intensity": null, "raman_active": true, "kinetic_energy": "O 83%", "motion": "bends SiO₄ groups"}, {"frequency_cm-1": 860, "symmetry": "A (∥ c)", "relative_intensity": 0, "raman_active": true, "kinetic_energy": "O 96%", "motion": "stretches Si–O"}, {"frequency_cm-1": 860, "symmetry": "B", "relative_intensity": null, "raman_active": false, "kinetic_energy": "O 96%", "motion": "stretches Si–O symmetrically"}, {"frequency_cm-1": 867, "symmetry": "E1 (⊥ c)", "relative_intensity": 0, "raman_active": true, "kinetic_energy": "O 100%", "motion": "stretches Si–O symmetrically"}, {"frequency_cm-1": 871, "symmetry": "E2", "relative_intensity": null, "raman_active": true, "kinetic_energy": "O 98%", "motion": "stretches Si–O symmetrically"}, {"frequency_cm-1": 890, "symmetry": "A (∥ c)", "relative_intensity": 53, "raman_active": true, "kinetic_energy": "O 62%, Si 38%", "motion": "stretches Si–O antisymmetrically"}, {"frequency_cm-1": 897, "symmetry": "E1 (⊥ c)", "relative_intensity": 7, "raman_active": true, "kinetic_energy": "O 59%, Si 41%", "motion": "stretches Si–O antisymmetrically"}, {"frequency_cm-1": 904, "symmetry": "E2", "relative_intensity": null, "raman_active": true, "kinetic_energy": "O 59%, Si 41%", "motion": "stretches Si–O antisymmetrically"}, {"frequency_cm-1": 916, "symmetry": "B", "relative_intensity": null, "raman_active": false, "kinetic_energy": "O 59%, Si 41%", "motion": "stretches Si–O antisymmetrically"}, {"frequency_cm-1": 925, "symmetry": "E2", "relative_intensity": null, "raman_active": true, "kinetic_energy": "O 58%, Si 42%", "motion": "stretches Si–O antisymmetrically"}, {"frequency_cm-1": 934, "symmetry": "B", "relative_intensity": null, "raman_active": false, "kinetic_energy": "O 59%, Si 41%", "motion": "stretches Si–O antisymmetrically"}, {"frequency_cm-1": 935, "symmetry": "E1 (⊥ c)", "relative_intensity": 100, "raman_active": true, "kinetic_energy": "O 57%, Si 43%", "motion": "stretches Si–O antisymmetrically"}, {"frequency_cm-1": 937, "symmetry": "A (∥ c)", "relative_intensity": 2, "raman_active": true, "kinetic_energy": "O 58%, Si 42%", "motion": "stretches Si–O antisymmetrically"}, {"frequency_cm-1": 958, "symmetry": "E2", "relative_intensity": null, "raman_active": true, "kinetic_energy": "O 56%, Si 44%", "motion": "stretches Si–O antisymmetrically"}, {"frequency_cm-1": 972, "symmetry": "E1 (⊥ c)", "relative_intensity": 0, "raman_active": true, "kinetic_energy": "O 55%, Si 44%", "motion": "stretches Si–O antisymmetrically"}, {"frequency_cm-1": 980, "symmetry": "A (∥ c)", "relative_intensity": 1, "raman_active": true, "kinetic_energy": "O 59%, Si 41%", "motion": "stretches Si–O antisymmetrically"}, {"frequency_cm-1": 1030, "symmetry": "B", "relative_intensity": null, "raman_active": false, "kinetic_energy": "O 56%, Si 44%", "motion": "stretches Si–O antisymmetrically"}]}, "ground_state": {"method": "r²SCAN", "program": "dft", "energy_above_hull_meV_per_atom": 0, "magnetic_order": "none"}, "notes_on_the_results": {"notes": ["The Born charges, as means over directions and each element's atoms, are 2.49 for Sr, 3.81 for Y, 3.06 for Si and −2.07 for O. A line's dipole needn't follow from the mean Born charges, since their principal values run from −2.96 to −1.27 for O.", "The lowest vibration at Γ, at 12i cm⁻¹, is too near zero to tell whether the crystal would distort."]}, "run_times": {"this_property": ["r²SCAN DFPT Γ-point phonons, permittivity and Born charges with their ground state (42 atoms, 36 k-points, further k-points of its own for the field's response): 2.4 min on 16 vCPUs (AMD EPYC)."]}}